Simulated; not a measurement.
{"formula": "KIn4S5Cl", "space_group": "P2_1/m", "property": "Bader charges", "method": {"name": "r²SCAN, with Bader's analysis of the density", "program": "our DFT code", "known_error": "In our tests on over 100 crystals, our DFT code's and VASP's mean charges of an element differed by 0.01 e in the median, and by about 0.3 e at most, in perchlorates, where our DFT code's match a calculation with all the electrons."}, "notes": ["Sites are numbered by element in the order of the structure's list, and are given only where an element's atoms differ by 0.05 e or more.", "A Bader charge is not an oxidation state: in a salt it's usually smaller, and in an alloy it also counts how the atoms share the space.", "Our own script averages the atoms' charges, and gives any maximum of the density on a bond between two like atoms of a non-metal or metalloid to those atoms.", "The remaining notes are on the crystal's structure and ground state.", "The gap in r²SCAN is typically 20 to 30% too narrow, by our tests."], "structure": {"cell": {"a": 8.986, "b": 3.941, "c": 15.202, "beta": 94.27}, "sites": [["K", "2e", 0.1076, 0.25, 0.1498], ["In", "2e", 0.3655, 0.25, 0.9367], ["In", "2e", 0.4477, 0.25, 0.3516], ["In", "2e", 0.732, 0.25, 0.2928], ["In", "2e", 0.8432, 0.25, 0.5541], ["S", "2e", 0.1848, 0.25, 0.7992], ["S", "2e", 0.3336, 0.25, 0.4985], ["S", "2e", 0.4678, 0.25, 0.0999], ["S", "2e", 0.7173, 0.25, 0.704], ["S", "2e", 0.9632, 0.25, 0.4006], ["Cl", "2e", 0.829, 0.25, 0.0067]], "relaxed_in": "r²SCAN", "starting_structure": "a guess, made by putting other elements into another crystal's structure, and relaxing or resizing it with learned potentials"}, "values": {"mean_charges_e": {"K": 0.85, "In": 1.22, "S": -1.0, "Cl": -0.74}, "charges_of_unlike_sites_e": {"In1": 1.48, "In2": 1.01, "In3": 0.96, "In4": 1.45}, "mean_basin_volumes_Å3": {"K": 20.9, "In": 18.3, "S": 28.9, "Cl": 29.4}}, "ground_state": {"method": "r²SCAN", "program": "our DFT code", "energy_above_hull_meV_per_atom": 0, "magnetic_order": "none"}, "run_times": {"this_property": ["Our DFT code, r²SCAN single point with Bader charges (22 atoms, 80 k-points): 24 s on 16 vCPUs (Intel Xeon)."]}}